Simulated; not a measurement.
{"formula": "YSiO", "space_group": "R-3m", "property": "Raman spectrum", "method": {"name": "harmonic modes at Γ, from force constants, Born charges and Raman tensors by perturbation theory in r²SCAN, with Placzek's formula for a powder's areas at 532 nm and 300 K, off resonance", "program": "The DFT code, with our own scripts for the modes, their symmetries and their areas", "known_error": "In our tests on 40 insulators, half of 110 measured Raman lines were met within 1.4%, and nine in ten within 7%; the line of largest area was the one that is measured strongest in 8 of 10 crystals (whose spectra we took from memory), and no efficiency was set against a measured one."}, "notes": ["Strongest means of largest area. Widths aren't calculated, and a narrow line may stand taller.", "Only a few kinds of bond are examined in naming a mode's motion, so it may also stretch others."], "caution": "Some of these results are doubtful; see the notes after them.", "values": {"lines_allowed_by_symmetry": 6, "strongest_line_cm-1": 228, "strongest_line_percent_of_area": 33, "strongest_line_efficiency_1e-9_per_cm_per_sr": 580, "total_efficiency_1e-9_per_cm_per_sr": 1700, "lines": [{"frequency_cm-1": 130, "symmetry": "Eg", "area_percent_of_strongest": 37, "kinetic_energy_and_motion": "Y 96%"}, {"frequency_cm-1": 228, "symmetry": "A1g", "area_percent_of_strongest": 100, "kinetic_energy_and_motion": "Y 95%"}, {"frequency_cm-1": 413, "symmetry": "A1g", "area_percent_of_strongest": 39, "kinetic_energy_and_motion": "Si 99%"}, {"frequency_cm-1": 420, "symmetry": "Eg", "area_percent_of_strongest": 86, "kinetic_energy_and_motion": "O 82%; stretches Y–O"}, {"frequency_cm-1": 452, "symmetry": "A1g", "area_percent_of_strongest": 12, "kinetic_energy_and_motion": "O 95%; stretches Y–O"}, {"frequency_cm-1": 452, "symmetry": "Eg", "area_percent_of_strongest": 26, "kinetic_energy_and_motion": "Si 86%; stretches Si–Si"}], "optical_modes_by_where_symmetry_allows_them": {"Raman": "3A1g + 3Eg", "infrared": "2A2u + 2Eu"}, "mean_electronic_permittivity": 9.02}, "structure": {"cell": {"a": 3.783, "c": 25.007}, "sites": [["Y", "6c", 0, 0, 0.2239], ["Si", "6c", 0, 0, 0.3528], ["O", "6c", 0, 0, 0.1315]], "relaxed_in": "r²SCAN", "starting_structure": "a guess, made by putting other elements into another crystal's structure, and relaxing or resizing it with learned potentials"}, "ground_state": {"method": "r²SCAN", "program": "dft", "energy_above_hull_meV_per_atom": 0, "magnetic_order": "none"}, "notes_on_the_results": {"notes": ["The line at 420 cm⁻¹ is 86% as strong as the strongest, so a small error could make them change places.", "In the vibration at 228 cm⁻¹, with the largest move of an atom taken as 0.1 Å, the first-order changes of length include +0.01 to +0.15 Å for Y–O (2.25 to 2.31 Å long, and changing most at 2.31) and −0.11 to −0.07 Å for Y–Si (3.14 to 3.22 Å long, and changing most at 3.22).", "With a least direct gap of only 1.19 eV in r²SCAN, the Raman strengths are rough, and in our test a gap of 1.2 eV gave ZnO the wrong strongest line. They grow fast as a gap narrows, so any error in the gap shows in them, and a laser of 2.33 eV that is near the real gap, or above it, gives other strengths, by resonance.", "A separate calculation of its harmonic spectrum, by frozen waves, found no imaginary mode at its own wavevectors.", "The remaining notes are on the crystal's structure and ground state.", "At its size, the gap in r²SCAN is typically 20 to 40% too narrow, by our tests, and can be under half the real one."]}, "run_times": {"this_property": ["r²SCAN DFPT Γ-point phonons, permittivity and Born charges with their ground state (6 atoms, 256 k-points, 864-point k-mesh for the density and further k-points of its own for the field's response): 41 s on 16 vCPUs (Intel Xeon).", "r²SCAN DFPT Raman tensors and χ⁽²⁾ with their ground state (6 atoms, 6×6×6 k-mesh, 12×12×12 k-mesh for the density and further k-points of its own for the field's response): 7.5 min on 16 vCPUs (AMD EPYC).", "Together these used 2.2 vCPU-hours."]}}